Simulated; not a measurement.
{"formula": "AgZr2(PO4)3", "space_group": "R-3c", "property": "Bader charges", "method": {"name": "r²SCAN, with Bader's analysis of the density", "program": "our DFT code", "known_error": "In our tests on over 100 crystals, our DFT code's and VASP's mean charges of an element differed by 0.01 e in the median, and by about 0.3 e at most, in perchlorates, where our DFT code's match a calculation with all the electrons."}, "notes": ["A Bader charge is not an oxidation state: in a salt it's usually smaller, and in an alloy it also counts how the atoms share the space.", "Our own script averages the atoms' charges, and gives any maximum of the density on a bond between two like atoms of a non-metal or metalloid to those atoms.", "The remaining notes are on the crystal's structure and ground state.", "r²SCAN puts Cu's and Ag's filled d levels too high, so such a compound's gap is typically 0.8 to 1.5 eV too narrow, and can close."], "structure": {"cell": {"a": 8.877, "c": 22.802}, "sites": [["Ag", "6b", 0, 0, 0], ["Zr", "12c", 0, 0, 0.1449], ["P", "18e", 0.2896, 0, 0.25], ["O", "36f", 0.0156, 0.1992, 0.1951], ["O", "36f", 0.0248, 0.1957, 0.9127]], "relaxed_in": "r²SCAN", "starting_structure": "a guess, made by putting other elements into another crystal's structure, and relaxing or resizing it with learned potentials"}, "values": {"mean_charges_e": {"Ag": 0.77, "Zr": 2.82, "P": 3.92, "O": -1.51}, "mean_basin_volumes_Å3": {"Ag": 22.7, "Zr": 10.0, "P": 2.8, "O": 16.7}}, "ground_state": {"method": "r²SCAN", "program": "our DFT code", "energy_above_hull_meV_per_atom": 0, "magnetic_order": "none"}, "notes_on_the_results": {"notes": ["The basins leave out 3% of the cell, where the density is under 0.001 electrons per bohr³.", "The remaining notes are on the crystal's structure and ground state.", "The crystal's relaxation began in space group Cc with 36 atoms in the primitive cell, and ended within 0.03 Å of the higher symmetry of space group R-3c."]}, "run_times": {"this_property": ["Our DFT code, r²SCAN single point with Bader charges (36 atoms, 72 k-points): 34 s on 16 vCPUs (AMD EPYC)."]}}